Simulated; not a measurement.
{"material": "P6₃/mmc BN(0001) on Cmce P(010)", "family": "junctions of semiconductors and insulators", "design": {"substrate": "P", "film": "BN", "fit": 1}, "method": "One abrupt interface between two stoichiometric slabs in vacuum, at 0 K, with the film strained to the substrate. Indices are on the axes of each space group's standard setting. Each crystal was relaxed beforehand in r²SCAN+rVV10 in VASP. The learned potential PET-MAD ranked its faces and endings, and with D3 chose the arrangement, and but for magnetic metals and some other magnets set the film's thinning and inner displacements and each slab's far face, which DFT holds as they are. r²SCAN+rVV10 in our DFT code (PAW, 480 eV, dipole correction) relaxed up to 6 Å on each side of the interface, and the same atoms of each slab alone, for up to three pairs of endings. The values are those of the pair with the highest work of separation less the cost of its two cuts, which is the potential's less what the bare slabs gain in DFT. Band edges are those of the unstrained bulk crystals in HSE06, plus any spin–orbit shift from r²SCAN in VASP, lined up by the atoms' potentials in each slab's middle, and followed to the interface along any field there.", "check_against_measurements": {"summary": "The valence offsets were compared with published measurements on 103 pairs, whatever face was measured, and the conduction offsets on 40, many of them derived from measured gaps. They were 0.91 and 0.93 eV off (root mean square). Half of the valence offsets were within 0.38 eV, but 19 missed by over 1 eV, and the worst by 3.9 eV. Sorted afterwards, those with a face that is said to be made neutral by a partly filled plane, or with a warning of a field, did no better than predicting no change, and those with a gap of over 6 eV were about 1.2 eV off. The work and the dipole are unchecked. About a fifth of the library was added after this comparison: most of its magnets, ordered alloys and semimetals, every crystal of over 24 atoms, and those with Pr, Nd or a noble gas.", "properties": {"valence offset": {"bar": "missed, with a mean error in a change of 0.92 eV, against a bar of 0.35 and 1.76 for predicting no change", "least_change_taken_as_resolved": "0.95 eV"}, "conduction offset": {"bar": "missed, with a mean error in a change of 0.70 eV, against a bar of 0.35 and 1.42 for predicting no change", "least_change_taken_as_resolved": "0.95 eV"}}}, "known_limit": "Our DFT code often warns that a k-mesh, which is shifted off Γ, lacks the crystal's symmetry. For 107 bulk crystals with that warning, the HSE06 gaps were within 0.1 eV of VASP's. Its effect on the slabs is untested.", "warnings": ["Nothing tests how far the two crystals would react in time, or whether this interface could be grown. Other faces, endings or oxygen contents can give very different values."], "caution": "Some of these results are doubtful; see the notes after them.", "substrate": {"formula": "P", "space_group": "Cmce", "lattice_lengths_A": [3.287, 10.659, 4.484], "face": "(010)", "cells_in_the_ending": 1, "outer_planes_before_relaxing": "P₂, P₂ at 2.1 Å", "hse06_gap_eV": 0.39, "r2scan_rvv10_gap_without_spin_orbit_coupling_eV": 0.01, "spin_orbit_coupling_included": false, "bare_ionisation_energy_eV": 4.67, "bare_electron_affinity_eV": 4.28}, "film": {"formula": "BN", "space_group": "P6_3/mmc", "lattice_lengths_A": [2.502, 2.502, 6.471], "face": "(0001)", "cells_in_the_ending": 1, "outer_planes_before_relaxing": "BN, BN at 3.2 Å", "on_the_relaxed_bare_face": "each element's outermost atom lies at a depth of 0.0 Å for N and 0.0 Å for B", "note": "The lattice lengths are the unstrained crystal's, and the bare levels the strained film's.", "hse06_gap_eV": 5.52, "r2scan_rvv10_gap_without_spin_orbit_coupling_eV": 4.72, "spin_orbit_coupling_included": false, "bare_ionisation_energy_eV": 6.74, "bare_electron_affinity_eV": 1.22}, "fit": "8 cells of BN(0001) on 3 of P(010), with [1-100] along [001], in 44.2 Å² and 156 atoms; the film is strained by +3.5% and −1.5% in the plane and +0.7% along its normal", "values": {"valence_offset_eV": -2.3, "conduction_offset_eV": 2.82, "work_of_separation_J_per_m2": 0.36, "shortest_distance_across_A": 3.43, "interface_dipole_eV": -0.23, "alignment": "straddling (type I), with the lower conduction edge in P and the higher valence edge in P"}, "standard_errors": {}, "definitions": {"valence_offset_eV": "The film's valence edge less the substrate's.", "conduction_offset_eV": "The film's conduction edge less the substrate's.", "work_of_separation_J_per_m2": "The energy to part the interface into two relaxed slabs, with the film still strained.", "shortest_distance_across_A": "The shortest distance between an atom of the substrate and one of the film.", "interface_dipole_eV": "How far joining raises the film's levels against the substrate's, from where a common vacuum level puts them."}, "search": ["the learned potential PET-MAD, with D3's dispersion, relaxed 32 placings, and has a work of separation of 0.36 J/m² for this one", "P ends, before relaxing and in one cell of its face, in P₂, P₂ at 2.1 Å", "BN ends, before relaxing and in one cell of its face, in BN, BN at 3.2 Å"], "other_endings": [], "bonding": "shortest distance across 3.43 Å (B–P, the film's atom first); contacts within 1.17 times their covalent radii and 0.7 Å of both atoms' shortest: none", "structure": {"cell_A": [[0.0, 4.484, 0.0], [-9.861, 0.0, 0.0], [0.0, 0.0, 57.6]], "symbols": "P P P P P P P P P P P P P P P P P P P P P P P P P P P P P P P P P P P P P P P P P P P P P P P P P P P P P P P P P P P P B N B N B N B N B N B N B N B N B N B N B N B N B N B N B N B N B N B N B N B N B N B N B N B N B N B N B N B N B N B N B N B N B N B N B N B N B N B N B N B N B N B N B N B N B N B N B N B N", "substrate_atoms": 60, "positions_from_the_learned_potential_A": [[-4.94, 1.89, 7.09], [-6.58, 0.44, 7.08], [-4.94, 2.67, 9.18], [-6.58, 4.14, 9.17], [-6.57, 1.85, 12.39], [-4.93, 0.39, 12.39], [-6.57, 2.63, 14.5], [-4.93, 4.1, 14.5], [-4.93, 1.85, 17.72], [-6.57, 0.39, 17.72], [-4.93, 2.63, 19.83], [-6.57, 4.1, 19.83], [-6.57, 1.85, 23.05], [-4.93, 0.39, 23.05], [-6.57, 2.63, 25.16], [-4.93, 4.1, 25.16], [-4.92, 1.73, 28.36], [-6.56, 0.26, 28.35], [-4.93, 2.5, 30.45], [-6.57, 3.98, 30.45], [-1.65, 1.89, 7.09], [-3.3, 0.44, 7.08], [-1.65, 2.67, 9.18], [-3.3, 4.14, 9.17], [-3.29, 1.85, 12.39], [-1.64, 0.39, 12.39], [-3.29, 2.63, 14.5], [-1.64, 4.1, 14.5], [-1.64, 1.85, 17.72], [-3.29, 0.39, 17.72], [-1.64, 2.63, 19.83], [-3.29, 4.1, 19.83], [-3.29, 1.85, 23.05], [-1.64, 0.39, 23.05], [-3.29, 2.63, 25.16], [-1.64, 4.1, 25.16], [-1.63, 1.73, 28.36], [-3.28, 0.26, 28.36], [-1.63, 2.5, 30.46], [-3.28, 3.97, 30.46], [-8.23, 1.89, 7.09], [-0.01, 0.44, 7.08], [-8.23, 2.67, 9.18], [-0.01, 4.14, 9.17], [0.0, 1.85, 12.39], [-8.22, 0.39, 12.39], [0.0, 2.63, 14.5], [-8.22, 4.1, 14.5], [-8.22, 1.85, 17.72], [0.0, 0.39, 17.72], [-8.22, 2.63, 19.83], [0.0, 4.1, 19.83], [0.0, 1.85, 23.05], [-8.22, 0.39, 23.05], [0.0, 2.63, 25.16], [-8.22, 4.1, 25.16], [-8.21, 1.73, 28.35], [-9.85, 0.26, 28.36], [-8.21, 2.5, 30.45], [-9.85, 3.97, 30.45], [-8.01, 3.45, 50.52], [-9.25, 2.7, 50.52], [-9.26, 2.74, 47.19], [-8.03, 3.5, 47.19], [-8.02, 3.48, 43.8], [-9.26, 2.72, 43.8], [-9.26, 2.73, 40.54], [-8.03, 3.48, 40.54], [-8.01, 3.47, 37.16], [-9.25, 2.71, 37.17], [-9.25, 2.75, 33.8], [-8.01, 3.51, 33.78], [-0.62, 3.45, 50.52], [-1.85, 2.7, 50.52], [-1.86, 2.74, 47.19], [-0.63, 3.5, 47.19], [-0.63, 3.48, 43.8], [-1.86, 2.72, 43.8], [-1.87, 2.73, 40.54], [-0.63, 3.48, 40.54], [-0.62, 3.47, 37.17], [-1.85, 2.71, 37.17], [-1.85, 2.75, 33.85], [-0.62, 3.51, 33.83], [-9.25, 1.21, 50.52], [-0.62, 0.45, 50.52], [-0.63, 0.5, 47.19], [-9.26, 1.26, 47.19], [-9.26, 1.23, 43.8], [-0.63, 0.48, 43.8], [-0.63, 0.48, 40.54], [-9.26, 1.24, 40.54], [-9.25, 1.22, 37.17], [-0.62, 0.46, 37.17], [-0.62, 0.51, 33.83], [-9.25, 1.27, 33.8], [-3.08, 3.45, 50.52], [-4.32, 2.7, 50.52], [-4.33, 2.74, 47.19], [-3.1, 3.5, 47.19], [-3.09, 3.48, 43.8], [-4.33, 2.72, 43.8], [-4.33, 2.73, 40.54], [-3.1, 3.48, 40.54], [-3.08, 3.46, 37.17], [-4.32, 2.71, 37.17], [-4.31, 2.75, 33.84], [-3.08, 3.51, 33.86], [-1.85, 1.21, 50.52], [-3.08, 0.45, 50.52], [-3.1, 0.5, 47.19], [-1.86, 1.26, 47.19], [-1.86, 1.23, 43.8], [-3.09, 0.48, 43.8], [-3.1, 0.48, 40.54], [-1.87, 1.24, 40.54], [-1.85, 1.22, 37.17], [-3.08, 0.46, 37.17], [-3.08, 0.51, 33.85], [-1.85, 1.27, 33.86], [-5.55, 3.45, 50.52], [-6.78, 2.7, 50.52], [-6.79, 2.74, 47.19], [-5.56, 3.5, 47.19], [-5.56, 3.48, 43.8], [-6.79, 2.72, 43.8], [-6.8, 2.73, 40.54], [-5.56, 3.48, 40.54], [-5.55, 3.47, 37.17], [-6.78, 2.71, 37.16], [-6.78, 2.75, 33.78], [-5.55, 3.51, 33.81], [-4.32, 1.21, 50.52], [-5.55, 0.45, 50.52], [-5.56, 0.5, 47.19], [-4.33, 1.26, 47.19], [-4.33, 1.23, 43.8], [-5.56, 0.48, 43.8], [-5.56, 0.48, 40.54], [-4.33, 1.24, 40.54], [-4.32, 1.22, 37.17], [-5.55, 0.46, 37.17], [-5.55, 0.51, 33.8], [-4.32, 1.27, 33.84], [-6.78, 1.21, 50.52], [-8.01, 0.45, 50.52], [-8.03, 0.5, 47.19], [-6.79, 1.26, 47.19], [-6.79, 1.23, 43.8], [-8.02, 0.48, 43.8], [-8.03, 0.48, 40.54], [-6.8, 1.24, 40.54], [-6.78, 1.22, 37.16], [-8.01, 0.46, 37.16], [-8.01, 0.51, 33.78], [-6.78, 1.27, 33.78]], "relaxed_positions_A": [[-4.94, 1.89, 7.09], [-6.58, 0.44, 7.08], [-4.94, 2.67, 9.18], [-6.58, 4.14, 9.17], [-6.57, 1.85, 12.39], [-4.93, 0.39, 12.39], [-6.57, 2.63, 14.5], [-4.93, 4.1, 14.5], [-4.93, 1.85, 17.72], [-6.57, 0.39, 17.72], [-4.93, 2.63, 19.83], [-6.57, 4.1, 19.83], [-6.57, 1.85, 23.05], [-4.93, 0.39, 23.05], [-6.57, 2.63, 25.16], [-4.93, 4.1, 25.16], [-4.93, 1.81, 28.37], [-6.56, 0.33, 28.35], [-4.92, 2.58, 30.49], [-6.57, 4.05, 30.48], [-1.65, 1.89, 7.09], [-3.3, 0.44, 7.08], [-1.65, 2.67, 9.18], [-3.3, 4.14, 9.17], [-3.29, 1.85, 12.39], [-1.64, 0.39, 12.39], [-3.29, 2.63, 14.5], [-1.64, 4.1, 14.5], [-1.64, 1.85, 17.72], [-3.29, 0.39, 17.72], [-1.64, 2.63, 19.83], [-3.29, 4.1, 19.83], [-3.29, 1.85, 23.05], [-1.64, 0.39, 23.05], [-3.29, 2.63, 25.16], [-1.64, 4.1, 25.16], [-1.64, 1.82, 28.36], [-3.28, 0.34, 28.37], [-1.64, 2.59, 30.49], [-3.28, 4.06, 30.49], [-8.23, 1.89, 7.09], [-0.01, 0.44, 7.08], [-8.23, 2.67, 9.18], [-0.01, 4.14, 9.17], [0.0, 1.85, 12.39], [-8.22, 0.39, 12.39], [0.0, 2.63, 14.5], [-8.22, 4.1, 14.5], [-8.22, 1.85, 17.72], [0.0, 0.39, 17.72], [-8.22, 2.63, 19.83], [0.0, 4.1, 19.83], [0.0, 1.85, 23.05], [-8.22, 0.39, 23.05], [0.0, 2.63, 25.16], [-8.22, 4.1, 25.16], [-8.21, 1.81, 28.35], [-9.86, 0.34, 28.36], [-8.21, 2.57, 30.48], [-9.85, 4.05, 30.48], [-8.0, 3.49, 50.39], [-9.23, 2.73, 50.39], [-9.24, 2.77, 47.06], [-8.01, 3.53, 47.06], [-8.01, 3.51, 43.67], [-9.24, 2.75, 43.67], [-9.25, 2.76, 40.41], [-8.01, 3.52, 40.41], [-8.01, 3.44, 37.15], [-9.25, 2.69, 37.15], [-9.25, 2.73, 33.89], [-8.02, 3.49, 33.88], [-0.6, 3.49, 50.39], [-1.83, 2.73, 50.39], [-1.85, 2.77, 47.06], [-0.62, 3.53, 47.06], [-0.61, 3.51, 43.67], [-1.84, 2.75, 43.67], [-1.85, 2.76, 40.41], [-0.62, 3.52, 40.41], [-0.62, 3.45, 37.16], [-1.85, 2.69, 37.16], [-1.85, 2.73, 33.91], [-0.62, 3.48, 33.91], [-9.23, 1.24, 50.39], [-0.6, 0.49, 50.39], [-0.61, 0.53, 47.06], [-9.24, 1.29, 47.06], [-9.24, 1.27, 43.67], [-0.61, 0.51, 43.67], [-0.62, 0.52, 40.41], [-9.25, 1.27, 40.41], [-9.25, 1.2, 37.15], [-0.62, 0.45, 37.16], [-0.62, 0.49, 33.9], [-9.25, 1.24, 33.89], [-3.07, 3.49, 50.39], [-4.3, 2.73, 50.39], [-4.31, 2.77, 47.06], [-3.08, 3.53, 47.06], [-3.08, 3.51, 43.67], [-4.31, 2.75, 43.67], [-4.32, 2.76, 40.41], [-3.08, 3.52, 40.41], [-3.08, 3.45, 37.16], [-4.32, 2.69, 37.16], [-4.32, 2.72, 33.9], [-3.09, 3.48, 33.92], [-1.83, 1.24, 50.39], [-3.07, 0.49, 50.39], [-3.08, 0.53, 47.06], [-1.85, 1.29, 47.06], [-1.84, 1.27, 43.67], [-3.08, 0.51, 43.67], [-3.08, 0.52, 40.41], [-1.85, 1.27, 40.41], [-1.85, 1.21, 37.16], [-3.08, 0.45, 37.16], [-3.09, 0.48, 33.9], [-1.85, 1.24, 33.92], [-5.53, 3.49, 50.39], [-6.77, 2.73, 50.39], [-6.78, 2.77, 47.06], [-5.55, 3.53, 47.06], [-5.54, 3.51, 43.67], [-6.78, 2.75, 43.67], [-6.78, 2.76, 40.41], [-5.55, 3.52, 40.41], [-5.55, 3.45, 37.16], [-6.78, 2.69, 37.15], [-6.79, 2.73, 33.88], [-5.55, 3.49, 33.89], [-4.3, 1.24, 50.39], [-5.53, 0.49, 50.39], [-5.54, 0.53, 47.06], [-4.31, 1.29, 47.06], [-4.31, 1.27, 43.67], [-5.54, 0.51, 43.67], [-5.55, 0.52, 40.41], [-4.32, 1.27, 40.41], [-4.31, 1.2, 37.16], [-5.55, 0.45, 37.15], [-5.55, 0.49, 33.89], [-4.32, 1.24, 33.9], [-6.76, 1.24, 50.39], [-8.0, 0.49, 50.39], [-8.01, 0.53, 47.06], [-6.78, 1.29, 47.06], [-6.78, 1.27, 43.67], [-8.01, 0.51, 43.67], [-8.01, 0.52, 40.41], [-6.78, 1.27, 40.41], [-6.78, 1.2, 37.15], [-8.01, 0.44, 37.15], [-8.02, 0.49, 33.88], [-6.78, 1.24, 33.88]], "largest_force_eV_per_A": 0.126}, "notes_on_the_results": {"warnings": ["r²SCAN all but closes P's gap, so its edges are less sure."]}, "run_times": ["structure search with the learned potential PET-MAD and D3 (156 atoms): 551 s on 16 vCPUs (Intel Xeon).", "r²SCAN+rVV10 potentials and edges of a bulk crystal in our DFT code, 2 runs (4 atoms): 3 to 6 s each on 16 vCPUs (AMD EPYC).", "HSE06 band edges of a bulk crystal in our DFT code, 2 runs (4 atoms): 4 to 7 s each on 16 vCPUs (AMD EPYC).", "r²SCAN+rVV10 relaxation of a slab in our DFT code, 3 runs (60 to 156 atoms): 39 to 272 s each on 16 vCPUs (AMD EPYC, Intel Xeon).", "r²SCAN+rVV10 single point of a slab in our DFT code, 3 runs (60 to 156 atoms): 20 to 96 s each on 16 vCPUs (AMD EPYC, Intel Xeon)."]}